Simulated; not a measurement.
{"material": "P4₁2₁2 Ti₅Si₄(100) on C2/m CuNbO₃(110)", "family": "metals on semiconductors and insulators", "design": {"substrate": "CuNbO3", "film": "Ti5Si4", "fit": 1}, "method": "One abrupt interface between two stoichiometric slabs in vacuum, at 0 K, with the film strained to the substrate. Indices are on the axes of each space group's standard setting. Each crystal was relaxed beforehand in r²SCAN+rVV10 in VASP. The learned potential PET-MAD ranked its faces and endings, and with D3 chose the arrangement, and but for magnetic metals and some other magnets set the film's thinning and inner displacements and each slab's far face, which DFT holds as they are. r²SCAN+rVV10 in our DFT code (PAW, 480 eV, dipole correction) relaxed up to 6 Å on each side of the interface, and the same atoms of each slab alone, for up to three pairs of endings. The values are those of the pair with the highest work of separation less the cost of its two cuts, which is the potential's less what the bare slabs gain in DFT. Band edges are those of the unstrained bulk crystals in HSE06, plus any spin–orbit shift from r²SCAN in VASP, lined up by the atoms' potentials in each slab's middle, and followed to the interface along any field there.", "check_against_measurements": {"summary": "The barriers were compared with published measurements on 249 pairs, whatever face was measured and with a pair's two barriers related by its measured gap, and were 0.45 eV off for electrons and 0.53 for holes (root mean square), with the largest misses on wide gaps. Their differences between two substrates under one metal beat predicting none, though for electrons only narrowly without the gaps of over 5 eV, but those between two metals on one substrate didn't: they were 0.44 eV off against 0.38, though 70% of those measured at 0.2 eV or more had the right sign. The works were compared with those of 62 pairs, mostly from liquid drops on ceramics or glass and then raised by 28% (the median by which the solid metals' calculated surface energies exceed their liquids' measured surface tensions), and were 0.76 J/m² too high on average, most of all on nitrides, SiC and diamond, and their differences were worse than predicting none (1.04 against 0.54 J/m²). The dipole is unchecked. Where two metals' barriers were calculated to differ by 0.65 eV or more, the measured difference was typically a third of that, so a ranking of metals is the calculation's, and may not hold in real contacts. The 25 electron barriers that were calculated at 0.6 eV or less, with 1.5 eV or more for holes, were 0.5 eV too low on average. About a fifth of the library was added after this comparison: most of its magnets, ordered alloys and semimetals, every crystal of over 24 atoms, and those with Pr, Nd or a noble gas. Eleven electron barriers with those metals, seven of them Cr's, were then 0.77 eV off, or 0.43 without Cr on BN, which was 2.2 eV too low. Three more were stopped unfinished.", "properties": {"electron barrier": {"bar": "missed, with an error in a change of substrate of 0.63 eV, against a bar of 0.40 and 1.31 for predicting no change", "least_change_taken_as_resolved": "0.65 eV"}, "hole barrier": {"bar": "missed, with an error in a change of substrate of 0.80 eV, against a bar of 0.40 and 1.71 for predicting no change", "least_change_taken_as_resolved": "0.8 eV"}}, "failed": {"a barrier's change between two metals on one substrate": "an error of 0.44 eV, against a bar of 0.40 and 0.38 for predicting no change", "work of separation": "an error in a change of 1.04 J/m², against a bar of 0.45 and 0.54 for predicting no change"}}, "known_limit": "Against measurements of liquid metals on crystals with a gap, this method's works of separation did worse than predicting no change. They are those of ideal, clean faces, and can be many times the measured ones, above all on diamond, SiC and nitrides.", "warnings": ["Only those faces of Ti₅Si₄ that have small cells were tried, so it may have one of lower energy.", "Nothing tests how far the two crystals would react in time, or whether this interface could be grown. Other faces, endings or oxygen contents can give very different values."], "caution": "Some of these results are doubtful; see the notes after them.", "substrate": {"formula": "CuNbO3", "space_group": "C2/m", "lattice_lengths_A": [9.458, 8.445, 6.685], "face": "(110)", "cells_in_the_ending": 1, "outer_planes_before_relaxing": "O, CuO at 0.5 Å, CuNbO at 0.9 Å, NbO at 1.2 Å", "on_the_relaxed_bare_face": "each element's outermost atom lies at a depth of 0.0 Å for O, 0.4 Å for Cu and 0.8 Å for Nb", "hse06_gap_eV": 2.24, "r2scan_rvv10_gap_without_spin_orbit_coupling_eV": 1.28, "spin_orbit_coupling_included": true, "bare_ionisation_energy_eV": 6.62, "bare_electron_affinity_eV": 4.38}, "film": {"formula": "Ti5Si4", "space_group": "P4_12_12", "lattice_lengths_A": [6.679, 6.679, 12.144], "face": "(100)", "cells_in_the_ending": 1, "outer_planes_before_relaxing": "Ti₂Si, Ti₂Si at 0.4 Å, Ti₃Si at 1.3 Å, Si₂ at 1.7 Å", "on_the_relaxed_bare_face": "each element's outermost atom lies at a depth of 0.0 Å for Si and 0.3 Å for Ti", "note": "The lattice lengths are the unstrained crystal's, and the bare levels the strained film's.", "bare_work_function_eV": 3.87}, "fit": "1 cell of Ti₅Si₄(100) on 2 of CuNbO₃(110), with [010] along [001], in 84.7 Å² and 232 atoms; the film is strained by +4.8% and −0.3% in the plane and −0.9% along its normal", "values": {"electron_barrier_eV": 0.43, "hole_barrier_eV": 1.81, "work_of_separation_J_per_m2": 2.8, "shortest_distance_across_A": 1.92, "interface_dipole_eV": -0.95}, "standard_errors": {}, "definitions": {"electron_barrier_eV": "The substrate's conduction edge less the Fermi level.", "hole_barrier_eV": "The Fermi level less the substrate's valence edge.", "work_of_separation_J_per_m2": "The energy to part the interface into two relaxed slabs, with the film still strained.", "shortest_distance_across_A": "The shortest distance between an atom of the substrate and one of the film.", "interface_dipole_eV": "How far joining raises the film's levels against the substrate's, from where a common vacuum level puts them."}, "search": ["the learned potential PET-MAD, with D3's dispersion, relaxed 96 placings of 6 pairs of endings, and has a work of separation of 2.93 J/m² for this one", "CuNbO₃ ends, before relaxing and in one cell of its face, in O, CuO at 0.5 Å, CuNbO at 0.9 Å, NbO at 1.2 Å", "Ti₅Si₄ ends, before relaxing and in one cell of its face, in Ti₂Si, Ti₂Si at 0.4 Å, Ti₃Si at 1.3 Å, Si₂ at 1.7 Å", "Ti₅Si₄ is chiral, and the search may have laid it in either hand"], "other_endings": ["in the same DFT with CuNbO₃ ending in O, O at 0.9 Å, CuNbO at 1.4 Å, NbO at 1.7 Å, which ranks 0.27 J/m² behind: electron barrier 0.41 eV, hole barrier 1.83 eV, dipole −1.35 eV and work of separation 2.49 J/m², with a bare ionisation energy of 7.04 eV for CuNbO₃ and Ti–O nearest across (its joined cell's furthest atom, of O, moved 1.26 Å; less sure, for a rearranged joined cell and the start of a reaction or of mixing)", "in the same DFT with Ti₅Si₄ ending in Ti₃Si, Si₂ at 0.4 Å, TiSi₂ at 1.1 Å, Ti₂Si at 1.4 Å, which ranks 0.49 J/m² behind: electron barrier 0.48 eV, hole barrier 1.76 eV, dipole −1.05 eV and work of separation 2.30 J/m², with a bare work function of 3.81 eV for Ti₅Si₄ and Si–O nearest across (its joined cell's furthest atom, of Cu, moved 2.61 Å; less sure, for states deep in a bare slab's gap, a rearranged joined cell and the start of a reaction or of mixing)"], "bonding": "shortest distance across 1.92 Å (Ti–O, the film's atom first); contacts within 1.17 times their covalent radii and 0.7 Å of both atoms' shortest: Ti–O 13.0 per nm² at 1.92–2.30 Å, Si–Cu 7.1 per nm² at 2.29–2.39 Å, Si–Nb 2.4 per nm² at 2.65–2.73 Å, Ti–Cu 5.9 per nm² at 2.70–2.80 Å", "structure": {"cell_A": [[0.178, 6.682, 0.0], [-12.68, 0.0, 0.0], [0.0, 0.0, 51.2]], "symbols": "O O Cu Nb O Cu Nb O O O O O O Nb Cu O Nb Cu O O O O Cu Nb O Cu Nb O O O O O O Nb Cu O Nb Cu O O O O Cu Nb O Cu Nb O O O O O O Nb Cu O Nb Cu O O O O Cu Nb O Cu Nb O O O O O O Nb Cu O Nb Cu O O O O Cu Nb O Cu Nb O O O O O O Nb Cu O Nb Cu O O O O Cu Nb O Cu Nb O O O O O O Nb Cu O Nb Cu O O O O Cu Nb O Cu Nb O O O O O O Nb Cu O Nb Cu O O O O Cu Nb O Cu Nb O O O O O O Nb Cu O Nb Cu O O Si Ti Ti Ti Si Si Si Si Ti Ti Ti Si Si Ti Ti Ti Ti Si Si Ti Ti Ti Si Si Si Si Ti Ti Ti Si Si Ti Ti Ti Ti Si Si Ti Ti Ti Si Si Si Si Ti Ti Ti Si Si Ti Ti Ti Ti Si Si Ti Ti Ti Si Si Si Si Ti Ti Ti Si Si Ti Ti Ti Ti Si", "substrate_atoms": 160, "positions_from_the_learned_potential_A": [[-4.19, 4.81, 6.78], [-1.85, 3.45, 7.22], [-3.48, 6.42, 7.21], [-3.86, 3.26, 7.67], [-5.6, 2.47, 7.43], [-1.15, 5.12, 7.32], [-0.99, 1.79, 7.96], [-2.98, 1.39, 7.62], [-0.61, 0.06, 7.56], [-3.81, 3.65, 9.47], [-0.99, 2.05, 9.83], [-4.36, 6.18, 10.79], [-1.79, 4.63, 11.13], [-3.81, 4.52, 11.22], [-3.71, 0.95, 11.44], [-5.56, 3.62, 11.51], [-0.91, 2.86, 11.56], [-1.1, 6.21, 11.84], [-2.96, 2.52, 12.0], [-0.46, 1.11, 12.41], [-3.65, 4.68, 13.23], [-1.14, 3.28, 13.63], [-2.85, 6.26, 13.8], [-3.19, 2.92, 14.09], [-4.9, 2.17, 14.13], [-0.43, 4.86, 14.22], [-0.3, 1.32, 14.43], [-2.33, 1.16, 14.5], [-5.99, 6.34, 14.89], [-3.03, 3.71, 15.77], [-0.37, 2.22, 16.17], [-3.57, 6.28, 17.05], [-1.07, 4.78, 17.44], [-3.1, 4.61, 17.51], [-2.96, 1.07, 17.72], [-4.84, 3.76, 17.8], [-0.2, 3.01, 17.84], [-0.37, 6.36, 18.13], [-2.26, 2.65, 18.31], [-6.09, 1.26, 18.7], [-2.94, 4.83, 19.53], [-0.43, 3.43, 19.92], [-2.13, 6.41, 20.1], [-2.48, 3.07, 20.39], [-4.18, 2.32, 20.43], [-6.06, 5.01, 20.52], [-5.92, 1.47, 20.73], [-1.61, 1.31, 20.79], [-5.27, 6.48, 21.19], [-2.31, 3.86, 22.07], [-6.0, 2.37, 22.46], [-2.86, 6.43, 23.34], [-0.35, 4.93, 23.74], [-2.39, 4.76, 23.81], [-2.25, 1.22, 24.01], [-4.12, 3.91, 24.1], [-5.83, 3.16, 24.14], [-6.0, 6.51, 24.43], [-1.54, 2.8, 24.61], [-5.37, 1.41, 25.0], [-2.22, 4.98, 25.83], [-6.03, 3.57, 26.24], [-1.4, 6.56, 26.39], [-1.8, 3.22, 26.67], [-3.51, 2.43, 26.78], [-5.25, 5.14, 26.72], [-5.18, 1.48, 26.97], [-0.9, 1.46, 27.15], [-4.36, 6.54, 27.42], [-1.95, 4.05, 28.34], [-5.5, 2.12, 28.84], [-2.47, 5.94, 30.8], [-7.22, 5.06, 30.84], [-2.42, 4.12, 30.21], [-1.84, 0.83, 30.43], [-4.48, 4.3, 30.01], [-6.18, 3.41, 29.94], [-4.75, 4.77, 31.97], [-1.17, 2.51, 30.35], [-6.84, 2.32, 31.42], [-10.53, 4.81, 6.78], [-8.19, 3.45, 7.22], [-9.82, 6.42, 7.21], [-10.2, 3.26, 7.67], [-11.94, 2.47, 7.43], [-7.49, 5.12, 7.32], [-7.33, 1.79, 7.96], [-9.32, 1.39, 7.62], [-6.95, 0.06, 7.56], [-10.15, 3.65, 9.47], [-7.33, 2.05, 9.83], [-10.7, 6.18, 10.79], [-8.13, 4.63, 11.13], [-10.15, 4.52, 11.22], [-10.05, 0.95, 11.44], [-11.9, 3.62, 11.51], [-7.25, 2.86, 11.56], [-7.44, 6.21, 11.84], [-9.3, 2.52, 12.0], [-6.8, 1.11, 12.41], [-9.99, 4.68, 13.23], [-7.48, 3.28, 13.63], [-9.19, 6.26, 13.8], [-9.53, 2.92, 14.09], [-11.24, 2.17, 14.13], [-6.77, 4.86, 14.22], [-6.64, 1.32, 14.43], [-8.67, 1.16, 14.5], [-12.33, 6.34, 14.89], [-9.37, 3.71, 15.77], [-6.71, 2.22, 16.17], [-9.91, 6.28, 17.05], [-7.41, 4.78, 17.44], [-9.44, 4.61, 17.51], [-9.3, 1.07, 17.72], [-11.18, 3.76, 17.8], [-6.54, 3.01, 17.84], [-6.71, 6.36, 18.13], [-8.6, 2.65, 18.31], [-12.43, 1.26, 18.7], [-9.28, 4.83, 19.53], [-6.77, 3.43, 19.92], [-8.47, 6.41, 20.1], [-8.82, 3.07, 20.39], [-10.52, 2.32, 20.43], [-12.4, 5.01, 20.52], [-12.26, 1.47, 20.73], [-7.95, 1.31, 20.79], [-11.61, 6.48, 21.19], [-8.65, 3.86, 22.07], [-12.34, 2.37, 22.46], [-9.2, 6.43, 23.34], [-6.69, 4.93, 23.74], [-8.73, 4.76, 23.81], [-8.59, 1.22, 24.01], [-10.46, 3.91, 24.1], [-12.17, 3.16, 24.14], [-12.34, 6.51, 24.43], [-7.88, 2.8, 24.61], [-11.71, 1.41, 25.0], [-8.56, 4.98, 25.83], [-12.42, 3.57, 26.29], [-7.79, 6.56, 26.36], [-8.07, 3.2, 26.66], [-9.81, 2.61, 26.85], [-11.6, 5.15, 26.75], [-11.55, 1.64, 27.01], [-7.24, 1.46, 26.97], [-10.73, 6.67, 27.18], [-7.62, 3.91, 28.57], [-11.57, 2.23, 28.93], [-8.61, 0.44, 29.12], [-0.13, 4.87, 30.32], [-8.76, 5.43, 29.59], [-9.63, 1.18, 30.68], [-10.39, 4.72, 28.87], [-11.37, 3.64, 30.11], [-12.22, 6.32, 31.53], [-9.49, 3.11, 30.81], [-11.72, 3.1, 32.09], [-11.12, 2.56, 44.4], [-4.2, 1.53, 44.42], [-5.37, 4.57, 43.94], [-12.19, 0.23, 44.21], [-0.04, 4.25, 44.1], [-6.61, 2.14, 44.01], [-7.87, 5.81, 43.46], [-1.8, 1.2, 43.49], [-2.61, 3.6, 43.29], [-9.42, 1.35, 42.96], [-10.3, 4.71, 43.21], [-3.48, 6.16, 43.09], [-4.91, 2.64, 42.35], [-0.92, 5.71, 42.24], [-12.52, 2.35, 42.06], [-6.2, 0.31, 42.03], [-7.33, 3.69, 42.13], [-11.17, 6.64, 41.84], [-9.83, 3.36, 41.2], [-4.08, 4.68, 41.16], [-2.99, 1.38, 41.06], [-8.82, 5.86, 40.98], [-8.13, 1.68, 40.75], [-1.62, 3.77, 40.8], [-0.42, 0.38, 40.19], [-6.48, 4.99, 40.13], [-5.73, 2.49, 39.92], [-11.59, 4.72, 39.83], [-10.58, 1.34, 39.84], [-4.68, 6.66, 39.75], [-3.34, 3.36, 39.13], [-7.36, 0.36, 38.84], [-8.45, 3.66, 38.85], [-2.08, 5.72, 38.83], [-0.94, 2.36, 38.79], [-9.62, 6.05, 38.53], [-11.13, 2.71, 37.87], [-4.21, 1.39, 37.85], [-5.26, 4.67, 37.8], [-12.14, 0.21, 37.7], [-0.16, 4.41, 37.51], [-6.67, 2.31, 37.48], [-7.89, 5.64, 36.85], [-1.81, 1.04, 36.89], [-2.56, 3.54, 36.71], [-9.35, 1.33, 36.52], [-10.41, 4.74, 36.52], [-3.41, 6.06, 36.51], [-4.95, 2.7, 35.81], [-0.92, 5.7, 35.57], [-12.5, 2.4, 35.62], [-6.21, 0.33, 35.54], [-7.35, 3.65, 35.47], [-11.34, 0.06, 35.21], [-9.78, 3.32, 34.6], [-4.06, 4.68, 34.57], [-3.01, 1.35, 34.57], [-8.86, 5.84, 34.32], [-8.17, 1.6, 34.13], [-1.62, 3.69, 34.31], [-0.46, 0.48, 33.62], [-6.44, 5.09, 33.66], [-5.8, 2.47, 33.27], [-11.69, 4.61, 33.5], [-10.76, 1.53, 33.09], [-4.85, 0.12, 33.15], [-3.29, 3.11, 32.62], [-7.4, 0.24, 32.06], [-8.34, 3.72, 32.31], [-2.1, 5.67, 32.68], [-0.87, 2.49, 32.24], [-9.9, 5.97, 31.92]], "relaxed_positions_A": [[-4.19, 4.81, 6.78], [-1.85, 3.45, 7.22], [-3.48, 6.42, 7.21], [-3.86, 3.26, 7.67], [-5.6, 2.47, 7.43], [-1.15, 5.12, 7.32], [-0.99, 1.79, 7.96], [-2.98, 1.39, 7.62], [-0.61, 0.06, 7.56], [-3.81, 3.65, 9.47], [-0.99, 2.05, 9.83], [-4.36, 6.18, 10.79], [-1.79, 4.63, 11.13], [-3.81, 4.52, 11.22], [-3.71, 0.95, 11.44], [-5.56, 3.62, 11.51], [-0.91, 2.86, 11.56], [-1.1, 6.21, 11.84], [-2.96, 2.52, 12.0], [-0.46, 1.11, 12.41], [-3.65, 4.68, 13.23], [-1.14, 3.28, 13.63], [-2.85, 6.26, 13.8], [-3.19, 2.92, 14.09], [-4.9, 2.17, 14.13], [-0.43, 4.86, 14.22], [-0.3, 1.32, 14.43], [-2.33, 1.16, 14.5], [-5.99, 6.34, 14.89], [-3.03, 3.71, 15.77], [-0.37, 2.22, 16.17], [-3.57, 6.28, 17.05], [-1.07, 4.78, 17.44], [-3.1, 4.61, 17.51], [-2.96, 1.07, 17.72], [-4.84, 3.76, 17.8], [-0.2, 3.01, 17.84], [-0.37, 6.36, 18.13], [-2.26, 2.65, 18.31], [-6.09, 1.26, 18.7], [-2.94, 4.83, 19.53], [-0.43, 3.43, 19.92], [-2.13, 6.41, 20.1], [-2.48, 3.07, 20.39], [-4.18, 2.32, 20.43], [-6.06, 5.01, 20.52], [-5.92, 1.47, 20.73], [-1.61, 1.31, 20.79], [-5.27, 6.48, 21.19], [-2.31, 3.86, 22.07], [-6.0, 2.37, 22.46], [-2.86, 6.43, 23.34], [-0.35, 4.93, 23.74], [-2.39, 4.76, 23.81], [-2.25, 1.22, 24.01], [-4.12, 3.91, 24.1], [-5.83, 3.16, 24.14], [-6.0, 6.51, 24.43], [-1.54, 2.8, 24.61], [-5.37, 1.41, 25.0], [-2.22, 4.98, 25.83], [-6.02, 3.59, 26.23], [-1.4, 6.55, 26.4], [-1.78, 3.21, 26.69], [-3.52, 2.45, 26.78], [-5.23, 5.15, 26.74], [-5.17, 1.51, 27.01], [-0.9, 1.45, 27.12], [-4.33, 6.56, 27.38], [-1.92, 4.05, 28.33], [-5.5, 2.11, 28.85], [-2.46, 5.96, 30.7], [-7.24, 5.03, 30.82], [-2.44, 4.11, 30.22], [-1.78, 0.82, 30.32], [-4.47, 4.3, 29.96], [-6.16, 3.39, 30.03], [-4.79, 4.74, 31.98], [-1.16, 2.52, 30.32], [-6.89, 2.22, 31.41], [-10.53, 4.81, 6.78], [-8.19, 3.45, 7.22], [-9.82, 6.42, 7.21], [-10.2, 3.26, 7.67], [-11.94, 2.47, 7.43], [-7.49, 5.12, 7.32], [-7.33, 1.79, 7.96], [-9.32, 1.39, 7.62], [-6.95, 0.06, 7.56], [-10.15, 3.65, 9.47], [-7.33, 2.05, 9.83], [-10.7, 6.18, 10.79], [-8.13, 4.63, 11.13], [-10.15, 4.52, 11.22], [-10.05, 0.95, 11.44], [-11.9, 3.62, 11.51], [-7.25, 2.86, 11.56], [-7.44, 6.21, 11.84], [-9.3, 2.52, 12.0], [-6.8, 1.11, 12.41], [-9.99, 4.68, 13.23], [-7.48, 3.28, 13.63], [-9.19, 6.26, 13.8], [-9.53, 2.92, 14.09], [-11.24, 2.17, 14.13], [-6.77, 4.86, 14.22], [-6.64, 1.32, 14.43], [-8.67, 1.16, 14.5], [-12.33, 6.34, 14.89], [-9.37, 3.71, 15.77], [-6.71, 2.22, 16.17], [-9.91, 6.28, 17.05], [-7.41, 4.78, 17.44], [-9.44, 4.61, 17.51], [-9.3, 1.07, 17.72], [-11.18, 3.76, 17.8], [-6.54, 3.01, 17.84], [-6.71, 6.36, 18.13], [-8.6, 2.65, 18.31], [-12.43, 1.26, 18.7], [-9.28, 4.83, 19.53], [-6.77, 3.43, 19.92], [-8.47, 6.41, 20.1], [-8.82, 3.07, 20.39], [-10.52, 2.32, 20.43], [-12.4, 5.01, 20.52], [-12.26, 1.47, 20.73], [-7.95, 1.31, 20.79], [-11.61, 6.48, 21.19], [-8.65, 3.86, 22.07], [-12.34, 2.37, 22.46], [-9.2, 6.43, 23.34], [-6.69, 4.93, 23.74], [-8.73, 4.76, 23.81], [-8.59, 1.22, 24.01], [-10.46, 3.91, 24.1], [-12.17, 3.16, 24.14], [-12.34, 6.51, 24.43], [-7.88, 2.8, 24.61], [-11.71, 1.41, 25.0], [-8.56, 4.98, 25.83], [-12.4, 3.57, 26.27], [-7.79, 6.57, 26.36], [-8.05, 3.23, 26.71], [-9.79, 2.61, 26.82], [-11.57, 5.13, 26.75], [-11.53, 1.66, 27.03], [-7.25, 1.47, 26.94], [-10.74, 6.68, 27.15], [-7.61, 3.92, 28.56], [-11.58, 2.23, 28.91], [-8.65, 0.39, 29.03], [-0.05, 4.91, 30.33], [-8.81, 5.41, 29.58], [-9.57, 1.17, 30.65], [-10.4, 4.68, 28.79], [-11.36, 3.65, 30.12], [-12.21, 6.37, 31.54], [-9.5, 3.12, 30.78], [-11.74, 3.08, 32.11], [-11.13, 2.55, 44.42], [-4.2, 1.52, 44.43], [-5.37, 4.56, 43.96], [-12.19, 0.23, 44.22], [-0.05, 4.24, 44.12], [-6.61, 2.13, 44.02], [-7.88, 5.8, 43.48], [-1.81, 1.19, 43.5], [-2.62, 3.59, 43.3], [-9.42, 1.34, 42.97], [-10.31, 4.7, 43.22], [-3.48, 6.15, 43.11], [-4.92, 2.63, 42.36], [-0.93, 5.7, 42.25], [-12.53, 2.34, 42.07], [-6.21, 0.3, 42.05], [-7.34, 3.68, 42.14], [-11.18, 6.64, 41.85], [-9.84, 3.35, 41.21], [-4.09, 4.67, 41.17], [-2.99, 1.38, 41.07], [-8.82, 5.85, 40.99], [-8.14, 1.68, 40.76], [-1.63, 3.77, 40.81], [-0.43, 0.37, 40.2], [-6.49, 4.98, 40.15], [-5.74, 2.49, 39.93], [-11.6, 4.71, 39.84], [-10.59, 1.33, 39.85], [-4.69, 6.65, 39.76], [-3.35, 3.35, 39.14], [-7.37, 0.35, 38.85], [-8.46, 3.65, 38.86], [-2.09, 5.71, 38.84], [-0.94, 2.35, 38.81], [-9.62, 6.04, 38.54], [-11.14, 2.7, 37.89], [-4.21, 1.38, 37.86], [-5.26, 4.66, 37.82], [-12.14, 0.2, 37.71], [-0.17, 4.4, 37.52], [-6.67, 2.3, 37.49], [-7.9, 5.63, 36.85], [-1.82, 1.02, 36.9], [-2.55, 3.54, 36.69], [-9.37, 1.33, 36.5], [-10.42, 4.73, 36.53], [-3.41, 6.05, 36.51], [-4.96, 2.69, 35.81], [-0.93, 5.7, 35.58], [-12.53, 2.38, 35.62], [-6.22, 0.34, 35.52], [-7.36, 3.64, 35.46], [-11.35, 0.05, 35.21], [-9.79, 3.32, 34.61], [-4.05, 4.67, 34.57], [-3.0, 1.35, 34.58], [-8.86, 5.82, 34.32], [-8.19, 1.59, 34.14], [-1.61, 3.71, 34.26], [-0.49, 0.48, 33.66], [-6.44, 5.09, 33.67], [-5.82, 2.46, 33.22], [-11.73, 4.57, 33.5], [-10.76, 1.51, 33.11], [-4.87, 0.11, 33.16], [-3.3, 3.12, 32.61], [-7.42, 0.26, 32.09], [-8.35, 3.75, 32.3], [-2.17, 5.73, 32.6], [-0.88, 2.45, 32.21], [-9.88, 5.99, 31.93]], "largest_force_eV_per_A": 0.045}, "notes_on_the_results": {"warnings": ["Alone, the slab of CuNbO₃ has states deep in its gap, as a face that isn't fully reconstructed does. Its bare levels, the dipole and the work may therefore be far from a real surface's, and so may the line-up where the crystals hardly bond.", "The joined cell has rearranged, moving an atom of O in CuNbO₃ by 2.3 Å, and another search could end elsewhere.", "The crystals have begun to react or mix, and the values include that. These atoms have lost at least half of their shortest bonds to their own crystal, and are bonded to the other: 2 Cu of CuNbO₃ (from O to Si) and 2 O of CuNbO₃ (from Cu to Ti)."]}, "run_times": ["structure search with the learned potential PET-MAD and D3 (232 atoms): 1,376 s on 16 vCPUs (AMD EPYC).", "r²SCAN+rVV10 potentials and edges of a bulk crystal in our DFT code (20 atoms): 20 s on 16 vCPUs (Intel Xeon).", "HSE06 band edges of a bulk crystal in our DFT code (20 atoms): 8 s on 60 vCPUs (AMD EPYC).", "r²SCAN+rVV10 relaxation of a slab in our DFT code, 7 runs (72 to 232 atoms): 82 to 3,538 s each on 16 vCPUs (Intel Xeon).", "r²SCAN+rVV10 single point of a slab in our DFT code, 5 runs (160 to 232 atoms): 216 to 1,127 s each on 60 vCPUs (AMD EPYC, Intel Xeon).", "r²SCAN+rVV10 single point of a slab in our DFT code, 2 runs (72 atoms): 107 to 115 s each on 16 vCPUs (Intel Xeon)."]}